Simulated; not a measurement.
{"series": "Adsorption of HfCl4 on NHx-ended silicon nitride", "what_changes": "its form and face", "about": "These values are gathered from the members' own records, and the series may have further members that aren't given here. A pair of members is compared in the methods that have both. The methods disagree on it if two put it in opposite orders, each by more than any stated margin, and it's otherwise too close to tell if one is within that margin. Signs are counted likewise. A percentage is null where the mean size is within the margin. Agreement between methods doesn't show that they're right.", "quantities": [{"quantity": "adsorption energy, in eV", "methods_and_checks": ["Plane-wave PAW DFT, with one adsorbate in a periodic slab's cell. A learned potential proposed the poses, r²SCAN+rVV10 relaxed the best, and the other functionals took its lowest structure, which they relaxed again on metals and left as it was elsewhere, so another form may be lower in them. Each value is for the lowest structure found in which the adsorbate stays whole, counted from the clean slab and the free adsorbate, and is negative for binding. A member that reacted in every start, or in effect in its lowest structure, is missing. Reactions weren't searched for and no barrier was calculated, so a member with no remark on a lower product may be only metastable too. Members can also differ in their cell, as each one's coverage shows, and unlike surfaces in their slab's thickness and in how fully they're ended."], "members": [{"member": "β-Si₃N₄(0001) with 6.0 NH₂ and 6.0 NH per nm²", "note": "0.7 per nm²; Hf bonded to the surface's N at 1.99 Å, hydrogen-bonded, with 1 N–H bond of the slab opened; its class is unchecked against measurements", "r²SCAN+rVV10": -1.58, "rev-vdW-DF2": -1.38, "RPBE-D3": -1.43, "HSE06-D3": -1.84, "ωB97M-V": -1.6}, {"member": "β-Si₃N₄(10-10) with 4.5 NH₂ and 4.5 NH per nm²", "note": "0.8 per nm²; Hf bonded to the surface's N at 2.30 Å, hydrogen-bonded; its class is unchecked against measurements", "r²SCAN+rVV10": -2.13, "rev-vdW-DF2": -1.86, "RPBE-D3": -1.84, "HSE06-D3": -2.34, "ωB97M-V": -2.27}, {"member": "amorphous Si₃N₄ with 4.3 NH₂ and 4.3 NH per nm²", "note": "0.9 per nm²; Hf bonded to the surface's N at 2.32 Å, hydrogen-bonded; counted from a metastable form of the clean slab; its class is unchecked against measurements", "r²SCAN+rVV10": -2.07, "rev-vdW-DF2": -1.84, "RPBE-D3": -1.83, "HSE06-D3": -2.35, "ωB97M-V": -2.29}], "agreement": {"margin": 0.05, "all methods": {"on_each_member's_sign": {"agree": 3, "disagree": 0}, "on_each_pair's_order": {"agree": 2, "disagree": 0, "too_close_to_tell": 1}}, "rev-vdW-DF2 against r²SCAN+rVV10": {"on_each_member's_sign": {"agree": 3, "disagree": 0}, "on_each_pair's_order": {"agree": 2, "disagree": 0, "too_close_to_tell": 1}, "mean_difference": 0.233, "mean_absolute_difference_as_percent_of_the_mean_size": 12.1, "mean_absolute_difference_in_changes_between_members_as_percent_of_their_mean_size": 12.7}, "RPBE-D3 against r²SCAN+rVV10": {"on_each_member's_sign": {"agree": 3, "disagree": 0}, "on_each_pair's_order": {"agree": 2, "disagree": 0, "too_close_to_tell": 1}, "mean_difference": 0.227, "mean_absolute_difference_as_percent_of_the_mean_size": 11.8, "mean_absolute_difference_in_changes_between_members_as_percent_of_their_mean_size": 25.5}, "HSE06-D3 against r²SCAN+rVV10": {"on_each_member's_sign": {"agree": 3, "disagree": 0}, "on_each_pair's_order": {"agree": 2, "disagree": 0, "too_close_to_tell": 1}, "mean_difference": -0.25, "mean_absolute_difference_as_percent_of_the_mean_size": 13.0, "mean_absolute_difference_in_changes_between_members_as_percent_of_their_mean_size": 12.7}, "ωB97M-V against r²SCAN+rVV10": {"on_each_member's_sign": {"agree": 3, "disagree": 0}, "on_each_pair's_order": {"agree": 2, "disagree": 0, "too_close_to_tell": 1}, "mean_difference": -0.127, "mean_absolute_difference_as_percent_of_the_mean_size": 6.6, "mean_absolute_difference_in_changes_between_members_as_percent_of_their_mean_size": 36.4}}}]}